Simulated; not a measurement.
{"material": "P6/mmm MgB₂(10-11) on F-43m ZnTe(110)", "family": "metals on semiconductors and insulators", "design": {"substrate": "ZnTe", "film": "MgB2", "fit": 1}, "method": "One abrupt interface between two stoichiometric slabs in vacuum, at 0 K, with the film strained to the substrate. Indices are on the axes of each space group's standard setting. Each crystal was relaxed beforehand in r²SCAN+rVV10 in VASP. The learned potential PET-MAD ranked its faces and endings, and with D3 chose the arrangement, and but for magnetic metals and some other magnets set the film's thinning and inner displacements and each slab's far face, which DFT holds as they are. r²SCAN+rVV10 in our DFT code (PAW, 480 eV, dipole correction) relaxed up to 6 Å on each side of the interface, and the same atoms of each slab alone, for up to three pairs of endings. The values are those of the pair with the highest work of separation less the cost of its two cuts, which is the potential's less what the bare slabs gain in DFT. Band edges are those of the unstrained bulk crystals in HSE06, plus any spin–orbit shift from r²SCAN in VASP, lined up by the atoms' potentials in each slab's middle, and followed to the interface along any field there.", "check_against_measurements": {"summary": "The barriers were compared with published measurements on 249 pairs, whatever face was measured and with a pair's two barriers related by its measured gap, and were 0.45 eV off for electrons and 0.53 for holes (root mean square), with the largest misses on wide gaps. Their differences between two substrates under one metal beat predicting none, though for electrons only narrowly without the gaps of over 5 eV, but those between two metals on one substrate didn't: they were 0.44 eV off against 0.38, though 70% of those measured at 0.2 eV or more had the right sign. The works were compared with those of 62 pairs, mostly from liquid drops on ceramics or glass and then raised by 28% (the median by which the solid metals' calculated surface energies exceed their liquids' measured surface tensions), and were 0.76 J/m² too high on average, most of all on nitrides, SiC and diamond, and their differences were worse than predicting none (1.04 against 0.54 J/m²). The dipole is unchecked. Where two metals' barriers were calculated to differ by 0.65 eV or more, the measured difference was typically a third of that, so a ranking of metals is the calculation's, and may not hold in real contacts. The 25 electron barriers that were calculated at 0.6 eV or less, with 1.5 eV or more for holes, were 0.5 eV too low on average. About a fifth of the library was added after this comparison: most of its magnets, ordered alloys and semimetals, every crystal of over 24 atoms, and those with Pr, Nd or a noble gas. Eleven electron barriers with those metals, seven of them Cr's, were then 0.77 eV off, or 0.43 without Cr on BN, which was 2.2 eV too low. Three more were stopped unfinished.", "properties": {"electron barrier": {"bar": "missed, with an error in a change of substrate of 0.63 eV, against a bar of 0.40 and 1.31 for predicting no change", "least_change_taken_as_resolved": "0.65 eV"}, "hole barrier": {"bar": "missed, with an error in a change of substrate of 0.80 eV, against a bar of 0.40 and 1.71 for predicting no change", "least_change_taken_as_resolved": "0.8 eV"}}, "failed": {"a barrier's change between two metals on one substrate": "an error of 0.44 eV, against a bar of 0.40 and 0.38 for predicting no change", "work of separation": "an error in a change of 1.04 J/m², against a bar of 0.45 and 0.54 for predicting no change"}}, "known_limit": "Against measurements of liquid metals on crystals with a gap, this method's works of separation did worse than predicting no change. They are those of ideal, clean faces, and can be many times the measured ones, above all on diamond, SiC and nitrides. Our DFT code often warns that a k-mesh, which is shifted off Γ, lacks the crystal's symmetry. For 107 bulk crystals with that warning, the HSE06 gaps were within 0.1 eV of VASP's. Its effect on the slabs is untested.", "warnings": ["Nothing tests how far the two crystals would react in time, or whether this interface could be grown. Other faces, endings or oxygen contents can give very different values."], "caution": "Some of these results are doubtful; see the notes after them.", "substrate": {"formula": "ZnTe", "space_group": "F-43m", "lattice_lengths_A": [6.085, 6.085, 6.085], "face": "(110)", "cells_in_the_ending": 1, "outer_planes_before_relaxing": "ZnTe, ZnTe at 2.2 Å", "on_the_relaxed_bare_face": "each element's outermost atom lies at a depth of 0.0 Å for Te and 0.7 Å for Zn", "hse06_gap_eV": 2.03, "r2scan_rvv10_gap_without_spin_orbit_coupling_eV": 1.83, "spin_orbit_coupling_included": true, "bare_ionisation_energy_eV": 5.37, "bare_electron_affinity_eV": 3.33}, "film": {"formula": "MgB2", "space_group": "P6/mmm", "lattice_lengths_A": [3.068, 3.068, 3.491], "face": "(10-11)", "cells_in_the_ending": 1, "outer_planes_before_relaxing": "B, Mg at 0.4 Å, B at 0.7 Å, B at 2.1 Å", "on_the_relaxed_bare_face": "each element's outermost atom lies at a depth of 0.0 Å for B and 0.2 Å for Mg", "note": "The lattice lengths are the unstrained crystal's, and the bare levels the strained film's.", "bare_work_function_eV": 3.6}, "fit": "4 cells of MgB₂(10-11) on 2 of ZnTe(110), with [1-210] along [001], in 52.4 Å² and 108 atoms; the film is strained by −0.8% and −1.9% in the plane and +0.7% along its normal", "values": {"electron_barrier_eV": 1.15, "hole_barrier_eV": 0.89, "work_of_separation_J_per_m2": 0.99, "shortest_distance_across_A": 2.05, "interface_dipole_eV": -0.89}, "standard_errors": {}, "definitions": {"electron_barrier_eV": "The substrate's conduction edge less the Fermi level.", "hole_barrier_eV": "The Fermi level less the substrate's valence edge.", "work_of_separation_J_per_m2": "The energy to part the interface into two relaxed slabs, with the film still strained.", "shortest_distance_across_A": "The shortest distance between an atom of the substrate and one of the film.", "interface_dipole_eV": "How far joining raises the film's levels against the substrate's, from where a common vacuum level puts them."}, "search": ["the learned potential PET-MAD, with D3's dispersion, relaxed 32 placings, and has a work of separation of 1.21 J/m² for this one", "ZnTe ends, before relaxing and in one cell of its face, in ZnTe, ZnTe at 2.2 Å", "MgB₂ ends, before relaxing and in one cell of its face, in B, Mg at 0.4 Å, B at 0.7 Å, B at 2.1 Å"], "other_endings": [], "bonding": "shortest distance across 2.05 Å (B–Zn, the film's atom first); contacts within 1.17 times their covalent radii and 0.7 Å of both atoms' shortest: B–Zn 3.8 per nm² at 2.05–2.06 Å, B–Te 3.8 per nm² at 2.38–2.42 Å, Mg–Te 7.6 per nm² at 2.79–3.02 Å", "structure": {"cell_A": [[0.0, 6.085, 0.0], [-8.606, 0.0, 0.0], [0.0, 0.0, 44.8]], "symbols": "Zn Te Zn Te Zn Te Zn Te Zn Te Zn Te Zn Te Zn Te Zn Te Zn Te Zn Te Zn Te Zn Te Zn Te Zn Te Zn Te Zn Te Zn Te B Mg B B Mg B B Mg B B Mg B B Mg B B Mg B B Mg B B Mg B B Mg B B Mg B B Mg B B Mg B B Mg B B Mg B B Mg B B Mg B B Mg B B Mg B B Mg B B Mg B B Mg B B Mg B B Mg B B Mg B", "substrate_atoms": 36, "positions_from_the_learned_potential_A": [[-4.31, 5.62, 7.88], [-2.15, 4.4, 7.15], [-2.15, 3.06, 9.41], [-4.31, 1.53, 9.52], [-4.3, 6.07, 11.66], [-2.15, 4.55, 11.62], [-2.15, 3.04, 13.79], [-4.3, 1.52, 13.79], [-4.3, 0.0, 15.94], [-2.15, 4.56, 15.94], [-2.15, 3.04, 18.09], [-4.3, 1.52, 18.09], [-4.29, 0.01, 20.22], [-2.18, 4.55, 20.24], [-2.09, 3.14, 22.45], [-4.22, 1.48, 22.39], [-5.13, 0.32, 24.62], [-2.11, 4.94, 24.52], [-0.01, 5.62, 7.88], [-6.46, 4.4, 7.15], [-6.46, 3.06, 9.41], [-0.0, 1.53, 9.52], [-8.61, 6.07, 11.66], [-6.45, 4.55, 11.62], [-6.45, 3.04, 13.79], [0.0, 1.52, 13.79], [0.0, 0.0, 15.94], [-6.45, 4.56, 15.94], [-6.45, 3.04, 18.09], [0.0, 1.52, 18.09], [-0.05, 6.05, 20.21], [-6.45, 4.6, 20.24], [-6.38, 2.9, 22.21], [-8.59, 1.53, 22.31], [-1.02, 1.32, 24.71], [-6.31, 3.99, 24.58], [-5.66, 0.5, 37.65], [-3.72, 5.07, 37.52], [-6.12, 5.06, 37.29], [-7.17, 5.06, 35.72], [-5.23, 0.5, 35.28], [-3.33, 5.06, 35.03], [-4.37, 5.06, 33.6], [-6.8, 5.06, 33.23], [-4.91, 0.5, 32.9], [-5.96, 0.5, 31.48], [-4.07, 5.07, 31.15], [-6.49, 5.06, 30.79], [-3.25, 0.52, 29.38], [-5.65, 0.52, 29.04], [-3.76, 5.08, 28.7], [-4.8, 5.11, 27.28], [-2.93, 0.53, 26.93], [-5.24, 0.55, 26.66], [-1.36, 2.02, 37.65], [-8.02, 0.5, 37.52], [-1.81, 0.5, 37.29], [-2.87, 0.5, 35.72], [-0.93, 2.02, 35.28], [-7.63, 0.5, 35.03], [-0.07, 0.5, 33.6], [-2.5, 0.5, 33.23], [-0.6, 2.02, 32.9], [-1.66, 2.02, 31.48], [-8.38, 0.5, 31.14], [-2.19, 0.51, 30.78], [-7.55, 2.0, 29.36], [-1.34, 2.01, 29.04], [-8.07, 0.48, 28.69], [-0.51, 0.46, 27.22], [-7.21, 2.03, 26.83], [-0.95, 1.99, 26.63], [-5.66, 3.54, 37.65], [-3.72, 2.02, 37.52], [-6.12, 2.02, 37.29], [-7.17, 2.02, 35.72], [-5.23, 3.54, 35.28], [-3.33, 2.02, 35.03], [-4.37, 2.02, 33.6], [-6.8, 2.02, 33.23], [-4.91, 3.54, 32.9], [-5.96, 3.54, 31.48], [-4.08, 2.03, 31.15], [-6.49, 2.02, 30.78], [-3.24, 3.56, 29.39], [-5.66, 3.55, 29.06], [-3.76, 2.05, 28.7], [-4.81, 2.06, 27.22], [-2.9, 3.52, 26.9], [-5.21, 3.6, 26.63], [-1.36, 5.06, 37.65], [-8.02, 3.54, 37.52], [-1.81, 3.54, 37.29], [-2.87, 3.54, 35.72], [-0.93, 5.06, 35.28], [-7.63, 3.54, 35.03], [-0.07, 3.54, 33.6], [-2.5, 3.54, 33.23], [-0.6, 5.06, 32.9], [-1.66, 5.06, 31.48], [-8.37, 3.54, 31.14], [-2.18, 3.54, 30.79], [-7.55, 5.05, 29.38], [-1.35, 5.06, 29.06], [-8.07, 3.53, 28.68], [-0.5, 3.5, 27.24], [-7.22, 5.11, 26.96], [-0.93, 5.0, 26.62]], "relaxed_positions_A": [[-4.31, 5.62, 7.88], [-2.15, 4.4, 7.15], [-2.15, 3.06, 9.41], [-4.31, 1.53, 9.52], [-4.3, 6.07, 11.66], [-2.15, 4.55, 11.62], [-2.15, 3.04, 13.79], [-4.3, 1.52, 13.79], [-4.3, 0.0, 15.94], [-2.15, 4.56, 15.94], [-2.15, 3.04, 18.09], [-4.3, 1.52, 18.09], [-4.29, 0.01, 20.24], [-2.2, 4.53, 20.25], [-2.09, 3.13, 22.47], [-4.25, 1.44, 22.44], [-5.43, 0.35, 24.63], [-2.06, 4.98, 24.49], [-0.01, 5.62, 7.88], [-6.46, 4.4, 7.15], [-6.46, 3.06, 9.41], [-0.0, 1.53, 9.52], [-8.61, 6.07, 11.66], [-6.45, 4.55, 11.62], [-6.45, 3.04, 13.79], [0.0, 1.52, 13.79], [0.0, 0.0, 15.94], [-6.45, 4.56, 15.94], [-6.45, 3.04, 18.09], [0.0, 1.52, 18.09], [-0.09, 6.06, 20.23], [-6.47, 4.62, 20.21], [-6.37, 2.9, 22.14], [-8.57, 1.51, 22.35], [-1.23, 1.5, 24.68], [-6.31, 3.87, 24.57], [-5.63, 0.51, 37.77], [-3.7, 5.08, 37.65], [-6.09, 5.08, 37.42], [-7.14, 5.08, 35.85], [-5.21, 0.52, 35.4], [-3.31, 5.08, 35.16], [-4.35, 5.08, 33.72], [-6.77, 5.08, 33.35], [-4.88, 0.51, 33.03], [-5.94, 0.51, 31.61], [-4.06, 5.08, 31.23], [-6.49, 5.08, 30.83], [-3.2, 0.53, 29.45], [-5.63, 0.53, 29.07], [-3.74, 5.09, 28.71], [-4.78, 5.12, 27.3], [-2.92, 0.53, 26.87], [-5.25, 0.57, 26.67], [-1.33, 2.04, 37.77], [-8.0, 0.52, 37.65], [-1.79, 0.51, 37.42], [-2.84, 0.51, 35.85], [-0.91, 2.04, 35.4], [-7.61, 0.51, 35.16], [-0.05, 0.51, 33.72], [-2.47, 0.52, 33.35], [-0.58, 2.03, 33.03], [-1.63, 2.03, 31.61], [-8.36, 0.51, 31.22], [-2.18, 0.52, 30.83], [-7.51, 2.02, 29.44], [-1.33, 2.03, 29.07], [-8.05, 0.49, 28.7], [-0.48, 0.47, 27.25], [-7.18, 2.02, 26.74], [-0.94, 2.0, 26.65], [-5.63, 3.56, 37.77], [-3.7, 2.04, 37.65], [-6.09, 2.04, 37.42], [-7.14, 2.03, 35.85], [-5.21, 3.56, 35.4], [-3.31, 2.03, 35.16], [-4.35, 2.03, 33.72], [-6.77, 2.04, 33.35], [-4.88, 3.55, 33.03], [-5.94, 3.56, 31.61], [-4.06, 2.04, 31.23], [-6.49, 2.03, 30.83], [-3.19, 3.56, 29.46], [-5.64, 3.56, 29.09], [-3.75, 2.07, 28.72], [-4.77, 2.08, 27.28], [-2.86, 3.51, 26.82], [-5.18, 3.61, 26.65], [-1.33, 5.08, 37.77], [-8.0, 3.56, 37.65], [-1.79, 3.56, 37.42], [-2.84, 3.56, 35.85], [-0.91, 5.08, 35.4], [-7.61, 3.56, 35.16], [-0.05, 3.56, 33.72], [-2.47, 3.56, 33.35], [-0.58, 5.08, 33.03], [-1.63, 5.08, 31.61], [-8.36, 3.55, 31.22], [-2.18, 3.56, 30.84], [-7.5, 5.07, 29.45], [-1.33, 5.07, 29.08], [-8.05, 3.55, 28.69], [-0.47, 3.52, 27.27], [-7.18, 5.14, 26.9], [-0.9, 5.02, 26.62]], "largest_force_eV_per_A": 0.034}, "notes_on_the_results": {"warnings": ["The joined cell has rearranged, moving an atom of Zn in ZnTe by 1.9 Å, and another search could end elsewhere."]}, "run_times": ["structure search with the learned potential PET-MAD and D3 (108 atoms): 172 s on 16 vCPUs (AMD EPYC).", "r²SCAN+rVV10 potentials and edges of a bulk crystal in our DFT code (2 atoms): 4 s on 16 vCPUs (AMD EPYC).", "HSE06 band edges of a bulk crystal in our DFT code (2 atoms): 26 s on 16 vCPUs (Intel Xeon).", "r²SCAN+rVV10 relaxation of a slab in our DFT code, 3 runs (36 to 108 atoms): 35 to 560 s each on 16 vCPUs (Intel Xeon).", "r²SCAN+rVV10 single point of a slab in our DFT code, 3 runs (36 to 108 atoms): 65 to 365 s each on 16 vCPUs (Intel Xeon)."]}